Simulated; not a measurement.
{"property": "how strain changes a point defect's energies", "host": "germanium", "formula": "Ge", "defect": "an interstitial H", "symbol": "H_i", "method": "Plane-wave PAW DFT, in a supercell of 256 sites with one k-point away from Γ, Gaussian smearing of 0.01 eV and no symmetry, at 0 K and without vibrations, dispersion or spin–orbit coupling. Each charge starts from its own lowest site, structure and spin, which a search of many sites, rebonded shapes and random moves had found in r²SCAN and HSE06, without strain and with an older build. HSE06 relaxed the atoms to 0.005 eV/Å without strain, and to 0.01 at each strain of the series. DD-r²SCAN and r²SCAN each moved the atoms again, without strain. Each method has its own lattice and elastic constants, and its cutoff's middle is 510 eV in HSE06, 570 eV in DD-r²SCAN and 570 eV in r²SCAN. DD-r²SCAN is a dielectric-dependent global hybrid on r²SCAN, whose 5.8% of exact exchange is the inverse of r²SCAN's optical permittivity. Each relaxed cell was searched for lower electronic states. A strained one starts from the unstrained structure and magnetic order, so another form may come lower under strain. Dipoles come from the stress less the perfect supercell's, averaged over the defect's own symmetry. Charged formation energies have Kumagai and Oba's correction, with r²SCAN's static permittivity and its slope in the strain. Their dipoles take the band edge's own slope, in place of the program's estimated offset.", "known_error": "Against measurements, and as a share of their mean size, HSE06 missed the volumes of 12 dopants in Si, Ge, GaAs and diamond by 20% on average, the pressure shifts of 16 levels in Si, Ge, GaAs and InP by 19%, and the traceless dipoles of 6 defects in Si and diamond by 26%, with every clear sign right. Most of those levels' shifts are largely the band's own. No other host was checked, and so no oxide or nitride.", "definitions": "Strain and stress are positive in tension. The conventional cell's a lies along x and its b in the plane of x and y, and tensors are listed as xx, yy, zz, yz, xz and xy. The elastic dipole is minus the formation energy's slope in the strain, with the atoms' chemical potentials fixed. The relaxation volume is that energy's slope in the pressure, where 1 Å³ is 6.24 meV/GPa. It's the crystal's change of volume at a fixed number of sites. An atom's listed neighbours are only its nearest, and may leave out bonds that are over about a tenth longer. A charged defect's values depend on where its electrons go, and have the Fermi level tied to the valence band's top unless they name the conduction band. Where a strain splits either edge, dipoles and slopes take its mean, while the series takes the highest valence state and the lowest conduction one. Germanium's gap and conduction edge are taken at L, as in the real crystal, though a method can put Γ lower. Under biaxial strain the crystal is a film on the named plane with a free face, and under uniaxial stress a bar along the named direction with free sides, both by linear elasticity. Slopes are for the printed orientation under each equivalent plane or direction. The series takes at each sign the one that lowers the energy most, as if the defect could turn. Each charge is oriented and turned by itself, so the difference of two charges' printed slopes needn't be a level's.", "notes": ["In this host relaxation volumes, and the slopes that follow from them, depend on the supercell's size. In r²SCAN a larger supercell changed 9 of 13 tested states' relaxation volumes in this host by 12 to 36%."], "host_crystal": {"space_group": "Fd-3m", "a_b_c_Å": {"HSE06": [5.686, 5.686, 5.686], "DD-r²SCAN": [5.667, 5.667, 5.667], "r²SCAN": [5.676, 5.676, 5.676]}, "volume_per_atom_Å3": {"HSE06": 22.98, "DD-r²SCAN": 22.75, "r²SCAN": 22.86}, "bulk_modulus_GPa": {"HSE06": 72, "DD-r²SCAN": 74, "r²SCAN": 72}, "elastic_constants_in_HSE06_GPa": {"C11": 128, "C12": 44, "C44": 68}, "band_gap_eV": {"HSE06": 0.74, "DD-r²SCAN": 0.67, "r²SCAN": 0.43}, "gap_under_pressure_meV_per_GPa": {"HSE06": 51.2, "DD-r²SCAN": 48.4, "r²SCAN": 46.5}, "dipole_to_add_per_unit_charge_for_the_conduction_band_in_HSE06_eV": [3.7, 3.7, 3.7, 0.0, 0.0, 0.0]}, "states": [{"charge": 1, "net_spin_μB": 0, "structure_in_HSE06": {"point_group_within_0.04_Å": "-3m", "in_words": "One H lies between the sites, with 2 Ge at 1.66 Å. The host's other largest moves are Ge by 0.43 Å and Ge by 0.43 Å.", "nearest_atoms_Å": ["H 0.00 0.00 0.00", "Ge 0.96 -0.96 -0.96", "Ge -0.96 0.96 0.96"]}, "Bader_charges_and_volumes_in_HSE06": "H -0.42 e and 7.8 Å³", "elastic_dipole_eV": {"HSE06": [5.6, 5.6, 5.6, 1.4, -1.4, -1.4], "DD-r²SCAN": [5.8, 5.8, 5.8, 1.4, -1.4, -1.4], "r²SCAN": [5.7, 5.7, 5.7, 1.4, -1.4, -1.4]}, "relaxation_volume_Å3": {"HSE06": 12.5, "DD-r²SCAN": 12.5, "r²SCAN": 12.8}, "relaxation_volume_with_the_Fermi_level_at_the_conduction_band_Å3": {"HSE06": 20.7, "DD-r²SCAN": 20.3, "r²SCAN": 20.2}, "slopes_of_the_formation_energy": {"meV_per_%_of_biaxial_strain": {"(0 0 1), (0 1 0), (1 0 0)": {"HSE06": -74, "DD-r²SCAN": -75, "r²SCAN": -74}}, "meV_per_%_of_strain_under_uniaxial_stress": {"[1 1 0], [1 0 1], [0 1 -1]": {"HSE06": -22, "DD-r²SCAN": -22, "r²SCAN": -22}, "[1 -1 0], [1 0 -1], [0 1 1]": {"HSE06": -50, "DD-r²SCAN": -51, "r²SCAN": -51}}}}, {"charge": -1, "net_spin_μB": 0, "structure_in_HSE06": {"point_group_within_0.04_Å": "3m", "in_words": "One H lies between the sites, with 1 Ge at 1.67 Å. The host's other largest moves are Ge by 0.58 Å.", "nearest_atoms_Å": ["H 0.00 0.00 0.00", "Ge 0.96 0.96 -0.96"]}, "Bader_charges_and_volumes_in_HSE06": "H -0.42 e and 6.6 Å³", "elastic_dipole_eV": {"HSE06": [2.0, 2.0, 2.0, -0.1, -0.1, 0.1], "DD-r²SCAN": [2.1, 2.1, 2.1, 0.0, 0.0, 0.0], "r²SCAN": [2.0, 2.0, 2.0, 0.1, 0.1, -0.1]}, "relaxation_volume_Å3": {"HSE06": 4.4, "DD-r²SCAN": 4.5, "r²SCAN": 4.5}, "relaxation_volume_with_the_Fermi_level_at_the_conduction_band_Å3": {"HSE06": -3.8, "DD-r²SCAN": -3.2, "r²SCAN": -2.9}, "slopes_of_the_formation_energy": {"meV_per_%_of_biaxial_strain": {"(0 0 1), (0 1 0), (1 0 0)": {"HSE06": -26, "DD-r²SCAN": -27, "r²SCAN": -26}}, "meV_per_%_of_strain_under_uniaxial_stress": {"[1 1 0], [1 0 -1], [0 1 -1]": {"HSE06": -13, "DD-r²SCAN": -13, "r²SCAN": -12}, "[1 -1 0], [0 1 1], [1 0 1]": {"HSE06": -12, "DD-r²SCAN": -14, "r²SCAN": -14}}}}], "levels": [{"transition": "(+1/-1)", "above_the_valence_band_eV": {"HSE06": 0.45, "DD-r²SCAN": 0.38, "r²SCAN": 0.27}, "growth_of_its_distance_from_the_valence_band_meV_per_GPa": {"HSE06": -25, "DD-r²SCAN": -25, "r²SCAN": -26}, "growth_of_its_distance_from_the_conduction_band_meV_per_GPa": {"HSE06": 76, "DD-r²SCAN": 73, "r²SCAN": 72}}], "agreement_of_the_methods": "Each of the defect's volumes and slopes has 3 methods. Of the 12 that aren't close to zero, they agree on every sign, and their range is a median 3% of the largest size. They agree on the order of the charges' volumes.", "series_in_HSE06": {"hydrostatic_pressure": {"volume_change_%": [-1.5, 0.0, 1.5], "pressure_GPa": [1.12, 0.0, -1.04], "band_gap_eV": [0.796, 0.74, 0.686], "charge_+1": {"change_in_formation_energy_meV": [86, 0, -83], "the_same_at_the_conduction_band_meV": [142, 0, -137], "mean_distance_from_H_to_its_2_nearest_Ge_Å": [1.653, 1.66, 1.667]}, "charge_-1": {"change_in_formation_energy_meV": [28, 0, -31], "mean_distance_from_H_to_its_1_nearest_Ge_Å": [1.678, 1.67, 1.664]}, "(+1/-1)_above_the_valence_band_eV": [0.422, 0.451, 0.477]}, "biaxial_strain_on_(0 0 1)_unless_another_is_named": {"strain_%": [-2.0, -1.0, 0.0, 1.0, 2.0], "stress_GPa": [-3.05, -1.47, 0.0, 1.36, 2.62], "volume_change_per_unit_strain": 1.3, "band_gap_eV": [0.714, 0.735, 0.74, 0.598, 0.45], "rise_of_the_valence_top_beyond_its_mean_slope_meV": [102, 49, 0, 90, 178], "what_spin–orbit_coupling_would_add_to_that_rise_meV": [1, 1, 0, -35, -53], "charge_+1": {"change_in_formation_energy_meV": [248, 122, 0, 17, 31], "the_same_at_the_conduction_band_meV": [222, 117, 0, -125, -259], "mean_distance_from_H_to_its_2_nearest_Ge_Å": [1.648, 1.654, 1.66, 1.666, 1.673]}, "charge_-1": {"change_in_formation_energy_meV": [-60, -25, 0, -119, -240], "mean_distance_from_H_to_its_1_nearest_Ge_Å": [1.681, 1.676, 1.67, 1.666, 1.658]}, "(+1/-1)_above_the_valence_band_eV": [0.297, 0.377, 0.451, 0.383, 0.315]}, "uniaxial_stress_along_[1 1 0]_unless_another_is_named": {"strain_%": [-1.0, 0.0, 1.0], "stress_GPa": [-1.42, 0.0, 1.35], "volume_change_per_unit_strain": 0.64, "band_gap_eV": [0.639, 0.74, 0.615], "rise_of_the_valence_top_beyond_its_mean_slope_meV": [68, 0, 43], "what_spin–orbit_coupling_would_add_to_that_rise_meV": [-26, 0, -11], "charge_+1": {"direction": ["[1 1 0]", null, "[1 -1 0]"], "change_in_formation_energy_meV": [90, 0, -7], "the_same_at_the_conduction_band_meV": [-12, 0, -133], "mean_distance_from_H_to_its_2_nearest_Ge_Å": [1.661, 1.66, 1.667]}, "charge_-1": {"direction": ["[1 -1 0]", null, "[1 1 0]"], "change_in_formation_energy_meV": [-58, 0, -59], "mean_distance_from_H_to_its_1_nearest_Ge_Å": [1.669, 1.67, 1.663]}, "(+1/-1)_above_the_valence_band_eV": [0.377, 0.451, 0.425]}}, "run_times": ["HSE06 relaxation and search for lower states of the perfect supercell, in the DFT code (256 atoms): 115 s on one H200.", "HSE06 relaxation and search for lower states, in the DFT code, 2 runs (257 atoms): 122 to 130 s each on one H200.", "HSE06 relaxations and searches for lower states under strain of the perfect supercell, in the DFT code (256 atoms): 223 s on one H100.", "HSE06 relaxations and searches for lower states under strain of the perfect supercell, in the DFT code, 3 runs (256 atoms): 217 to 415 s each on one H200.", "HSE06 relaxations and searches for lower states under strain, in the DFT code, 2 runs (257 atoms): 885 to 950 s each on one H200.", "DD-r²SCAN relaxation and search for lower states of the perfect supercell, in the DFT code (256 atoms): 132 s on one H200.", "DD-r²SCAN relaxation and search for lower states, in the DFT code, 2 runs (257 atoms): 138 to 158 s each on one H200.", "r²SCAN relaxation and search for lower states of the perfect supercell, in the DFT code (256 atoms): 295 s on 32 vCPUs (AMD EPYC).", "r²SCAN relaxation and search for lower states, in the DFT code, 2 runs (257 atoms): 363 to 414 s each on 32 vCPUs (AMD EPYC)."]}